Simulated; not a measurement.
{"series": "The ideal strength of hcp crystals in tension along [2 -1 -1 0]", "what_changes": "the crystal", "about": "These values are gathered from the members' own records, and the series may have further members that aren't given here. A pair of members is compared in the methods that have both. The methods disagree on it if two put it in opposite orders, each by more than any stated margin, and it's otherwise too close to tell if one is within that margin. Signs are counted likewise. A percentage is null where the mean size is within the margin. Agreement between methods doesn't show that they're right.", "quantities": [{"quantity": "the peak stress, in GPa", "methods_and_checks": ["The ideal strength is the first peak of the true stress against the engineering strain, along a path that keeps the cell's periodicity and the symmetry that the load leaves. It is an upper bound for a crystal with no defects, and real ones usually fail far below it. Each functional followed its own path in VASP 6.6.1 (a patched build). On the cases calculated so far, the main method missed its check against published measurements, most of them taken from abstracts or at second hand: the limit in tension should be at least the strength of the best whiskers, nanowires and sheets, and was 2.4 times that at the median of 31 axes. But it was over 10% below in 5, mostly fcc metals along [1 1 0], whose measurements are themselves doubtful. Over all, the order was right in 84% of the pairs whose measurements differ by over 30%."], "members": [{"member": "hcp Be", "r2SCAN": 21.7, "PBEsol": 21.3, "RPBE": 20.7}, {"member": "hcp Ti", "note": "In r²SCAN this structure is unstable, or nearly so, even with no load: its lowest phonon is 0.85i THz at q = (0.667, -0.333, 0.5), and its stiffness's least eigenvalue 52 GPa. So the values are those of a crystal that may distort only as far as its cell and symmetry allow. Ti's strength depends on the smearing. In a test of one shear in PBEsol, raising that from 0.2 to 0.35 eV lowered the peak by 8%. Real hcp Ti is stable, but its calculated phonon at H is slightly imaginary. ", "r2SCAN": 5.09, "PBEsol": 3.51, "RPBE": 3.99}, {"member": "hcp Co", "note": "The functionals peak at very different strains, so they may not fail in the same way. r²SCAN wrongly puts hcp Co 33 meV an atom above fcc, and in it the basal planes gain about 4 meV an atom by pairing up, even with no load. Where the load's symmetry allows, its path falls into that form, so an early peak of its own is probably the functional's fault.", "PBEsol": 13.3, "r2SCAN": 3.34, "RPBE": 8.93}, {"member": "hcp Zr", "r2SCAN": 4.03, "PBEsol": 2.62, "RPBE": 3.18}, {"member": "hcp Ru", "r2SCAN": 30.9, "PBEsol": 32.1, "RPBE": 27.5}, {"member": "hcp Hf", "r2SCAN": 6.87, "PBEsol": 5.34, "RPBE": 5.69}, {"member": "hcp Re", "note": "In r²SCAN this structure is unstable, or nearly so, even with no load: its lowest phonon is 0.86i THz at q = (0.667, -0.333, 0.5), and its stiffness's least eigenvalue 165 GPa. So the values are those of a crystal that may distort only as far as its cell and symmetry allow. In r²SCAN the structure changes abruptly, or the stress dips, just past 7.5% strain and 17.6 GPa, so its highest stress may be another form's. In PBEsol the structure changes abruptly, or the stress dips, just past 9.4% strain and 21.9 GPa, so its highest stress may be another form's. In RPBE the structure changes abruptly, or the stress dips, just past 9.4% strain and 19.4 GPa, so its highest stress may be another form's. The real crystal is stable. ", "r2SCAN": 21.0, "PBEsol": 23.1, "RPBE": 20.8}, {"member": "hcp Os", "r2SCAN": 40.5, "PBEsol": 40.7, "RPBE": 36.1}], "agreement": {"margin": 0.2, "all methods": {"on_each_member's_sign": {"agree": 8, "disagree": 0}, "on_each_pair's_order": {"agree": 24, "disagree": 4}}, "PBEsol against r2SCAN": {"on_each_member's_sign": {"agree": 8, "disagree": 0}, "on_each_pair's_order": {"agree": 24, "disagree": 4}, "mean_difference": 1.07, "mean_absolute_difference_as_percent_of_the_mean_size": 13.8, "mean_absolute_difference_in_changes_between_members_as_percent_of_their_mean_size": 23.4}, "RPBE against r2SCAN": {"on_each_member's_sign": {"agree": 8, "disagree": 0}, "on_each_pair's_order": {"agree": 24, "disagree": 3, "too_close_to_tell": 1}, "mean_difference": -0.817, "mean_absolute_difference_as_percent_of_the_mean_size": 13.3, "mean_absolute_difference_in_changes_between_members_as_percent_of_their_mean_size": 19.0}}}, {"quantity": "the strain at the peak, in per cent", "methods_and_checks": ["The ideal strength is the first peak of the true stress against the engineering strain, along a path that keeps the cell's periodicity and the symmetry that the load leaves. It is an upper bound for a crystal with no defects, and real ones usually fail far below it. Each functional followed its own path in VASP 6.6.1 (a patched build). On the cases calculated so far, the main method missed its check against published measurements, most of them taken from abstracts or at second hand: the limit in tension should be at least the strength of the best whiskers, nanowires and sheets, and was 2.4 times that at the median of 31 axes. But it was over 10% below in 5, mostly fcc metals along [1 1 0], whose measurements are themselves doubtful. Over all, the order was right in 84% of the pairs whose measurements differ by over 30%."], "members": [{"member": "hcp Be", "r2SCAN": 13.8, "PBEsol": 13.2, "RPBE": 13.7}, {"member": "hcp Ti", "note": "In r²SCAN this structure is unstable, or nearly so, even with no load: its lowest phonon is 0.85i THz at q = (0.667, -0.333, 0.5), and its stiffness's least eigenvalue 52 GPa. So the values are those of a crystal that may distort only as far as its cell and symmetry allow. Ti's strength depends on the smearing. In a test of one shear in PBEsol, raising that from 0.2 to 0.35 eV lowered the peak by 8%. Real hcp Ti is stable, but its calculated phonon at H is slightly imaginary. ", "r2SCAN": 6.2, "PBEsol": 6.2, "RPBE": 6.2}, {"member": "hcp Co", "note": "The functionals peak at very different strains, so they may not fail in the same way. r²SCAN wrongly puts hcp Co 33 meV an atom above fcc, and in it the basal planes gain about 4 meV an atom by pairing up, even with no load. Where the load's symmetry allows, its path falls into that form, so an early peak of its own is probably the functional's fault.", "PBEsol": 8.1, "r2SCAN": 3.1, "RPBE": 7.0}, {"member": "hcp Zr", "r2SCAN": 5.3, "PBEsol": 3.8, "RPBE": 5.0}, {"member": "hcp Ru", "r2SCAN": 12.5, "PBEsol": 12.5, "RPBE": 12.5}, {"member": "hcp Hf", "r2SCAN": 6.9, "PBEsol": 6.0, "RPBE": 6.8}, {"member": "hcp Re", "note": "In r²SCAN this structure is unstable, or nearly so, even with no load: its lowest phonon is 0.86i THz at q = (0.667, -0.333, 0.5), and its stiffness's least eigenvalue 165 GPa. So the values are those of a crystal that may distort only as far as its cell and symmetry allow. In r²SCAN the structure changes abruptly, or the stress dips, just past 7.5% strain and 17.6 GPa, so its highest stress may be another form's. In PBEsol the structure changes abruptly, or the stress dips, just past 9.4% strain and 21.9 GPa, so its highest stress may be another form's. In RPBE the structure changes abruptly, or the stress dips, just past 9.4% strain and 19.4 GPa, so its highest stress may be another form's. The real crystal is stable. ", "r2SCAN": 14.2, "PBEsol": 14.0, "RPBE": 14.2}, {"member": "hcp Os", "r2SCAN": 12.5, "PBEsol": 12.5, "RPBE": 12.5}], "agreement": {"margin": 2.0, "all methods": {"on_each_member's_sign": {"agree": 8, "disagree": 0}, "on_each_pair's_order": {"agree": 16, "disagree": 2, "too_close_to_tell": 10}}, "PBEsol against r2SCAN": {"on_each_member's_sign": {"agree": 8, "disagree": 0}, "on_each_pair's_order": {"agree": 16, "disagree": 2, "too_close_to_tell": 10}, "mean_difference": 0.225, "mean_absolute_difference_as_percent_of_the_mean_size": 11.0, "mean_absolute_difference_in_changes_between_members_as_percent_of_their_mean_size": 35.9}, "RPBE against r2SCAN": {"on_each_member's_sign": {"agree": 8, "disagree": 0}, "on_each_pair's_order": {"agree": 16, "disagree": 0, "too_close_to_tell": 12}, "mean_difference": 0.425, "mean_absolute_difference_as_percent_of_the_mean_size": 5.9, "mean_absolute_difference_in_changes_between_members_as_percent_of_their_mean_size": 20.9}}}]}